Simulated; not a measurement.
{"formula": "CsRaTaS4", "space_group": "P2_1/m", "property": "orbital make-up of the electronic states", "method": {"name": "r²SCAN+rVV10, with Löwdin's projections of the states", "program": "our DFT code", "known_error": "In our tests on 61 crystals, our DFT code and VASP agreed within 0.05 eV on a centre and 1 point on a share nine times in ten, but another choice of orbitals often changes a share by 10 to 60% of itself, and typically moves a centre by 0.1 eV, or by 0.3 for an early metal's d and 0.7 for a metal's p."}, "notes": ["Our DFT code projects the states on free atoms' orbitals, made orthogonal by Löwdin's method, and our own script averages over energy, so counts and shares are approximate.", "A shell's centre is the mean energy of the middle 80% of its filled states, over all its element's atoms, and its marks are the means around their 10% and 90% points. Its count includes its share of the bonds, so a formally empty shell has one too.", "Energies are from the valence-band top, and states are counted down to −17 eV. A shell may have gaps between its marks, so its centre is a mean and needn't be a level. Weight in a distant band can pull a mark far out, and the centre too.", "The shares of the highest filled and the lowest empty state are means over any states that are degenerate with them. Those within 0.3 eV can differ, since a flatter band nearby can outweigh that state.", "The rest of the states lies in shells that aren't named, such as most elements' outer s, or in no orbital, as between the atoms. Most metals' empty p shells aren't projected on, so their neighbours' counts and shares take in part of that weight.", "The empty d shell of Ra is projected on for the shares, and not for the counts.", "The empty d shell of Cs isn't projected on, so the other atoms' shares take in part of that weight.", "The d shell of Ra is wide enough to take in part of the neighbours' states, so its weight in the filled states can be too high.", "These states are calculated without spin–orbit coupling, which would split Cs 5p and Ta 5d.", "The remaining notes are on the crystal's structure and ground state.", "Nearly all the compounds of Ra from which the hull is built are copies of like elements' compounds, so a missing competing phase is likelier than usual.", "The gap in r²SCAN+rVV10 is typically 20 to 30% too narrow, by our tests."], "values": {"filled_shells": {"Cs 5p": {"electrons_per_atom": 6.0, "centre_eV": -7.19, "lower_mark_eV": -7.3, "upper_mark_eV": -7.1}, "Ta 5d": {"electrons_per_atom": 3.7, "centre_eV": null, "lower_mark_eV": null, "upper_mark_eV": -1.7}, "S 3p": {"electrons_per_atom": 4.8, "centre_eV": -1.54, "lower_mark_eV": -2.7, "upper_mark_eV": -0.4}}, "shares_within_0.3_eV_of_the_valence_band_top_percent": {"S 3p": 95, "Ra 6d": 2, "Ta 5d": 1, "the rest": 3}, "shares_within_0.3_eV_of_the_conduction_band_bottom_percent": {"Ta 5d": 55, "S 3p": 23, "Ra 6d": 11, "the rest": 11}, "shares_of_the_highest_filled_state_percent": {"S 3p": 96, "Ra 6d": 1, "Ta 5d": 1, "the rest": 2}, "shares_of_the_lowest_empty_state_percent": {"Ta 5d": 61, "S 3p": 19, "Ra 6d": 9, "the rest": 12}}, "structure": {"cell": {"a": 6.954, "b": 7.093, "c": 9.838, "beta": 109.74}, "sites": [["Cs", "2e", 0.1612, 0.25, 0.4121], ["Ra", "2e", 0.2826, 0.25, 0.9702], ["Ta", "2e", 0.6764, 0.25, 0.7893], ["S", "2e", 0.8452, 0.25, 0.0339], ["S", "2e", 0.9009, 0.25, 0.6683], ["S", "4f", 0.5305, 0.0052, 0.2614]], "relaxed_in": "r²SCAN+rVV10", "starting_structure": "a guess, made by putting other elements into another crystal's structure, with its cell estimated from like compounds, by learned potentials and a fit to DFT's volumes"}, "ground_state": {"method": "r²SCAN+rVV10", "program": "our DFT code", "energy_above_hull_meV_per_atom": 1, "magnetic_order": "none"}, "notes_on_the_results": {"notes": ["Part of Ta 5d lies far down, among the s bands, which pull its lower mark down to −8.7 eV, and can pull its centre too, which comes out at −2.58 eV, so neither is given as a value.", "The highest energy at which Cs 5p holds most of the states is −7.07 eV, and the next band begins 3.85 eV above that."]}, "run_times": {"this_property": ["Our DFT code, r²SCAN+rVV10 single point with density of states, 2 runs (14 atoms, 48 k-points, 432-point k-mesh for the density of states): 65 to 71 s each on 16 vCPUs (Intel Xeon).", "Of these, the runs added for the analysis of the shells (methods run: r²SCAN+rVV10) used 19 vCPU-minutes.", "Of these, the runs added for the analysis of the band edges (methods run: r²SCAN+rVV10) used 17 vCPU-minutes.", "A calculation may also rest on runs that weren't added for it."]}}